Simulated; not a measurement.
{"material": "R-3 MgPdF₆(01-12) on P4₂/nmc ZrO₂(001)", "family": "junctions of semiconductors and insulators", "design": {"substrate": "ZrO2 P4_2/nmc", "film": "MgPdF6", "fit": 1}, "method": "One abrupt interface between two stoichiometric slabs in vacuum, at 0 K, with the film strained to the substrate. Indices are on the axes of each space group's standard setting. Each crystal was relaxed beforehand in r²SCAN+rVV10 in VASP. The learned potential PET-MAD ranked its faces and endings, and with D3 chose the arrangement, and but for magnetic metals and some other magnets set the film's thinning and inner displacements and each slab's far face, which DFT holds as they are. r²SCAN+rVV10 in our DFT code (PAW, 480 eV, dipole correction) relaxed up to 6 Å on each side of the interface, and the same atoms of each slab alone, for up to three pairs of endings. The values are those of the pair with the highest work of separation less the cost of its two cuts, which is the potential's less what the bare slabs gain in DFT. Band edges are those of the unstrained bulk crystals in HSE06, plus any spin–orbit shift from r²SCAN in VASP, lined up by the atoms' potentials in each slab's middle, and followed to the interface along any field there.", "check_against_measurements": {"summary": "The valence offsets were compared with published measurements on 103 pairs, whatever face was measured, and the conduction offsets on 40, many of them derived from measured gaps. They were 0.91 and 0.93 eV off (root mean square). Half of the valence offsets were within 0.38 eV, but 19 missed by over 1 eV, and the worst by 3.9 eV. Sorted afterwards, those with a face that is said to be made neutral by a partly filled plane, or with a warning of a field, did no better than predicting no change, and those with a gap of over 6 eV were about 1.2 eV off. The work and the dipole are unchecked. About a fifth of the library was added after this comparison: most of its magnets, ordered alloys and semimetals, every crystal of over 24 atoms, and those with Pr, Nd or a noble gas.", "properties": {"valence offset": {"bar": "missed, with a mean error in a change of 0.92 eV, against a bar of 0.35 and 1.76 for predicting no change", "least_change_taken_as_resolved": "0.95 eV"}, "conduction offset": {"bar": "missed, with a mean error in a change of 0.70 eV, against a bar of 0.35 and 1.42 for predicting no change", "least_change_taken_as_resolved": "0.95 eV"}}}, "known_limit": "Our DFT code often warns that a k-mesh, which is shifted off Γ, lacks the crystal's symmetry. For 107 bulk crystals with that warning, the HSE06 gaps were within 0.1 eV of VASP's. Its effect on the slabs is untested.", "warnings": ["Nothing tests how far the two crystals would react in time, or whether this interface could be grown. Other faces, endings or oxygen contents can give very different values."], "caution": "Some of these results are doubtful; see the notes after them.", "substrate": {"formula": "ZrO2", "space_group": "P4_2/nmc", "lattice_lengths_A": [3.596, 3.596, 5.201], "face": "(001)", "cells_in_the_ending": 1, "outer_planes_before_relaxing": "O, Zr at 1.0 Å, O at 2.1 Å, O at 2.6 Å", "on_the_relaxed_bare_face": "each element's outermost atom lies at a depth of 0.0 Å for O and 0.9 Å for Zr", "hse06_gap_eV": 5.69, "r2scan_rvv10_gap_without_spin_orbit_coupling_eV": 4.58, "spin_orbit_coupling_included": true, "bare_ionisation_energy_eV": 8.9, "bare_electron_affinity_eV": 3.21}, "film": {"formula": "MgPdF6", "space_group": "R-3", "lattice_lengths_A": [4.859, 4.859, 13.521], "face": "(01-12)", "cells_in_the_ending": 1, "outer_planes_before_relaxing": "F, F₂ at 1.2 Å, MgPd at 1.8 Å, F₂ at 2.3 Å (the cut goes through a plane of F₂, and leaves it partly filled, with F)", "on_the_relaxed_bare_face": "each element's outermost atom lies at a depth of 0.0 Å for F, 1.7 Å for Pd and 1.9 Å for Mg", "note": "The lattice lengths are the unstrained crystal's, and the bare levels the strained film's.", "hse06_gap_eV": 4.24, "r2scan_rvv10_gap_without_spin_orbit_coupling_eV": 2.47, "spin_orbit_coupling_included": true, "bare_ionisation_energy_eV": 11.04, "bare_electron_affinity_eV": 6.8}, "fit": "1 cell of MgPdF₆(01-12) on 2 of ZrO₂(001), with [01-1-1] along [110], in 25.9 Å² and 90 atoms; the film is strained by +4.7% and −4.2% in the plane and +0.4% along its normal", "values": {"valence_offset_eV": -1.69, "conduction_offset_eV": -3.15, "work_of_separation_J_per_m2": 0.96, "shortest_distance_across_A": 2.03, "interface_dipole_eV": 0.44, "alignment": "staggered (type II), with the lower conduction edge in MgPdF₆ and the higher valence edge in ZrO₂"}, "standard_errors": {}, "definitions": {"valence_offset_eV": "The film's valence edge less the substrate's.", "conduction_offset_eV": "The film's conduction edge less the substrate's.", "work_of_separation_J_per_m2": "The energy to part the interface into two relaxed slabs, with the film still strained.", "shortest_distance_across_A": "The shortest distance between an atom of the substrate and one of the film.", "interface_dipole_eV": "How far joining raises the film's levels against the substrate's, from where a common vacuum level puts them."}, "search": ["the learned potential PET-MAD, with D3's dispersion, relaxed 32 placings, and has a work of separation of 1.17 J/m² for this one", "ZrO₂ ends, before relaxing and in one cell of its face, in O, Zr at 1.0 Å, O at 2.1 Å, O at 2.6 Å", "MgPdF₆ ends, before relaxing and in one cell of its face, in F, F₂ at 1.2 Å, MgPd at 1.8 Å, F₂ at 2.3 Å (the cut goes through a plane of F₂, and leaves it partly filled, with F)"], "other_endings": [], "bonding": "shortest distance across 2.03 Å (Mg–O, the film's atom first); contacts within 1.17 times their covalent radii and 0.7 Å of both atoms' shortest: Mg–O 3.9 per nm² at 2.03 Å, F–Zr 11.6 per nm² at 2.33–2.48 Å", "structure": {"cell_A": [[3.596, 3.596, 0.0], [-3.596, 3.596, 0.0], [0.0, 0.0, 53.76]], "symbols": "O Zr O O Zr O O Zr O O Zr O O Zr O O Zr O O Zr O O Zr O O Zr O O Zr O O Zr O O Zr O O Zr O O Zr O F F F Mg Pd F F F F F F Mg Pd F F F F F F Mg Pd F F F F F F Mg Pd F F F F F F Mg Pd F F F F F F Mg Pd F F F", "substrate_atoms": 42, "positions_from_the_learned_potential_A": [[-1.82, 3.6, 7.07], [1.78, 1.8, 8.02], [-0.02, 1.81, 8.96], [-1.81, 3.6, 9.69], [3.58, 3.6, 10.66], [-0.01, 1.8, 11.66], [-1.8, 3.6, 12.27], [1.8, 1.8, 13.28], [-0.0, 1.8, 14.32], [-1.8, 3.6, 14.84], [0.0, 0.0, 15.88], [-0.0, 1.8, 16.92], [-1.8, 3.6, 17.44], [1.8, 1.8, 18.48], [0.02, 2.08, 19.37], [-1.86, 3.64, 20.01], [0.05, 7.14, 21.22], [0.55, 1.86, 21.84], [-1.71, 3.47, 22.65], [-1.73, 5.34, 23.65], [0.09, 2.25, 24.32], [1.78, 3.6, 7.07], [1.78, 5.4, 8.02], [-0.02, 5.4, 8.96], [1.78, 3.6, 9.69], [-0.02, 3.6, 10.66], [-0.01, 5.4, 11.66], [1.8, 3.6, 12.27], [1.8, 5.39, 13.28], [-0.0, 5.39, 14.32], [1.8, 3.6, 14.84], [-0.0, 3.6, 15.88], [-0.0, 5.39, 16.92], [1.8, 3.6, 17.44], [1.8, 5.39, 18.48], [-0.03, 5.42, 19.54], [1.89, 3.82, 20.16], [-0.04, 3.59, 21.0], [0.13, 5.29, 22.19], [2.31, 3.69, 23.03], [-1.83, 1.84, 23.9], [-0.02, 5.14, 24.88], [-2.17, 2.99, 46.69], [-0.06, 1.92, 45.47], [1.26, 4.19, 45.47], [1.66, 2.42, 44.74], [-1.85, 2.39, 44.96], [-1.34, 4.17, 44.46], [-0.06, 6.45, 44.49], [-1.52, 1.75, 43.13], [1.04, 2.81, 42.97], [-0.39, 5.23, 41.81], [-2.68, 3.95, 41.79], [1.45, 5.7, 41.28], [1.44, 2.11, 41.23], [1.95, 3.87, 40.71], [-0.32, 2.57, 40.7], [-1.78, 5.04, 39.48], [0.8, 6.08, 39.41], [-0.66, 1.35, 38.19], [0.65, 3.65, 38.18], [1.16, 1.82, 37.65], [1.16, 5.41, 37.65], [-1.94, 3.58, 37.12], [-0.62, 5.88, 37.11], [1.52, 4.74, 35.89], [0.51, 2.19, 35.82], [-0.96, 4.65, 34.6], [-3.24, 3.36, 34.59], [0.87, 5.12, 34.06], [0.87, 1.53, 34.06], [1.37, 3.29, 33.53], [-0.91, 1.99, 33.52], [-2.37, 4.45, 32.3], [0.21, 5.5, 32.23], [2.35, 4.36, 31.01], [0.07, 3.07, 31.0], [0.59, 1.24, 30.51], [0.58, 4.84, 30.47], [-2.49, 3.01, 29.95], [-1.2, 5.33, 29.92], [0.95, 4.18, 28.7], [-0.12, 1.54, 28.6], [-1.4, 4.0, 27.59], [-0.07, 6.33, 27.44], [0.35, 4.51, 26.82], [0.48, 0.87, 26.93], [1.09, 2.65, 26.58], [2.24, 4.85, 26.2], [-2.28, 3.77, 25.23]], "relaxed_positions_A": [[-1.82, 3.6, 7.07], [1.78, 1.8, 8.02], [-0.02, 1.81, 8.96], [-1.81, 3.6, 9.69], [3.58, 3.6, 10.66], [-0.01, 1.8, 11.66], [-1.8, 3.6, 12.27], [1.8, 1.8, 13.28], [0.0, 1.8, 14.32], [-1.8, 3.6, 14.84], [0.0, 0.0, 15.88], [0.0, 1.8, 16.92], [-1.8, 3.6, 17.44], [1.8, 1.8, 18.48], [0.02, 2.07, 19.41], [-1.86, 3.65, 20.03], [0.06, 7.14, 21.21], [0.52, 1.87, 21.88], [-1.71, 3.49, 22.68], [-1.74, 5.35, 23.66], [0.08, 2.23, 24.38], [1.78, 3.6, 7.07], [1.78, 5.4, 8.02], [-0.02, 5.4, 8.96], [1.78, 3.6, 9.69], [-0.02, 3.6, 10.66], [-0.01, 5.4, 11.66], [1.8, 3.6, 12.27], [1.8, 5.39, 13.28], [0.0, 5.39, 14.32], [1.8, 3.6, 14.84], [0.0, 3.6, 15.88], [0.0, 5.39, 16.92], [1.8, 3.6, 17.44], [1.8, 5.39, 18.48], [-0.03, 5.42, 19.56], [1.89, 3.81, 20.18], [-0.04, 3.6, 21.0], [0.12, 5.3, 22.2], [2.29, 3.69, 23.03], [-1.83, 1.84, 23.88], [-0.01, 5.15, 24.88], [-2.19, 2.99, 46.7], [-0.08, 1.92, 45.47], [1.24, 4.19, 45.48], [1.64, 2.41, 44.75], [-1.87, 2.38, 44.97], [-1.36, 4.16, 44.47], [-0.08, 6.45, 44.49], [-1.54, 1.74, 43.14], [1.02, 2.8, 42.97], [-0.41, 5.22, 41.82], [-2.7, 3.95, 41.8], [1.43, 5.7, 41.29], [1.42, 2.1, 41.23], [1.93, 3.87, 40.71], [-0.34, 2.57, 40.7], [-1.8, 5.03, 39.48], [0.78, 6.08, 39.42], [-0.68, 1.34, 38.2], [0.63, 3.64, 38.19], [1.14, 1.81, 37.66], [1.14, 5.41, 37.66], [-1.96, 3.58, 37.12], [-0.64, 5.87, 37.11], [1.5, 4.74, 35.9], [0.49, 2.19, 35.83], [-0.98, 4.65, 34.61], [-3.26, 3.35, 34.6], [0.85, 5.12, 34.07], [0.85, 1.52, 34.07], [1.35, 3.28, 33.54], [-0.93, 1.99, 33.53], [-2.39, 4.45, 32.31], [0.19, 5.49, 32.24], [2.33, 4.36, 31.02], [0.05, 3.06, 31.01], [0.56, 1.23, 30.49], [0.56, 4.83, 30.48], [-2.49, 2.99, 29.97], [-1.21, 5.33, 29.96], [0.93, 4.16, 28.73], [-0.14, 1.49, 28.63], [-1.39, 4.0, 27.63], [-0.05, 6.29, 27.45], [0.33, 4.48, 26.77], [0.48, 0.84, 26.95], [1.09, 2.63, 26.64], [2.26, 4.8, 26.23], [-2.28, 3.78, 25.29]], "largest_force_eV_per_A": 0.074}, "notes_on_the_results": {"warnings": ["MgPdF₆'s bare levels, and so the dipole, are those of its partly filled plane, and may be far from a real surface's. So may the line-up, where the crystals hardly bond."]}, "run_times": ["structure search with the learned potential PET-MAD and D3 (90 atoms): 214 s on 16 vCPUs (AMD EPYC).", "r²SCAN+rVV10 potentials and edges of a bulk crystal in our DFT code, 2 runs (6 to 8 atoms): 4 to 14 s each on 16 vCPUs (AMD EPYC, Intel Xeon).", "HSE06 band edges of a bulk crystal in our DFT code, 2 runs (6 to 8 atoms): 6 to 21 s each on 16 vCPUs (AMD EPYC, Intel Xeon).", "r²SCAN+rVV10 relaxation of a slab in our DFT code, 3 runs (42 to 90 atoms): 45 to 454 s each on 16 vCPUs (Intel Xeon).", "r²SCAN+rVV10 single point of a slab in our DFT code, 3 runs (42 to 90 atoms): 25 to 149 s each on 16 vCPUs (Intel Xeon)."]}